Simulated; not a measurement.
{"property": "local vibrational modes of a defect", "host": "wurtzite AlN", "formula": "AlN", "defect": "Ge on a site of Al paired with an interstitial N", "symbol": "Ge_Al–N_i", "charge": "-2", "space_group_of_the_host": "P6_3mc", "series": ["Local modes of an interstitial N paired with another defect, in wurtzite AlN", "Local modes of Ge_Al–N_i in wurtzite AlN, by charge", "Local modes of Ge_Al–N_i(-2) across hosts"], "method": "Every value is calculated by DFT, and not measured, in the plane-wave PAW program VASP 6.6.1, and is in the meta-GGA r²SCAN unless it's under another method's name. The cell has 72 sites, on the lattice of r²SCAN in our DFT code, with one mean-value k-point, a cutoff of 500 eV and the PAW files Al, Ge_d and N_GW_new. Its charge has a uniform background, and its forces no correction for that. Each run began with a rough one in PBEsol, from neutral atoms, whose mismatch in charge can set off a BRMIX warning there. The form and spin that it starts from were the lowest at this charge in HSE06, in a search of many sites, shapes and spins in our DFT code, on an earlier build, in which this charge is stable for some Fermi levels. That leaves out states whose carrier spreads into the host's bands. Such a search misses a lower form in about 4% of cases. r²SCAN relaxed that start, and moved the light atom (N#1) by ±0.02 Å along three axes. The other force constants began as the perfect supercell's in r²SCAN, with guessed springs for new bonds. Those that a local mode needs were then calculated, by further moves along it, until at least 95% of it lay along calculated moves. That analysis is by our own code. To compare methods, the screened hybrid HSE06 and the GGAs PBEsol and RPBE were each set to relax the defect in that cell, and to move it there along the highest of those modes, up to three (only the highest of a degenerate set), allowing for a small change in their shape. All keep that one lattice. Each method's own would change its values. There is no dispersion term, spin–orbit coupling, temperature or zero-point expansion of the lattice.", "lab_check": "For modes of heavier atoms, r²SCAN passed a check against 45 measured lines in semiconductors, with none in an oxide. It found no mode for one. Its harmonic values of the rest were 2.0% off on average and 9% at worst, and its changes between defects in one host were 8% off, with the right sign in 269 of the 270 that were over 3%. HSE06 was about 2% off, and PBEsol and RPBE 3 to 4% too low. Over both H and heavier atoms, 45 isotope shifts were 4.6% off. Most of the measured lines were read in abstracts, reviews and tables, and no mode in a gap of the host's bands was among them.", "known_error": "In 95 defects in oxides, nitrides and other crystals with wide gaps, a cell of about twice this size changed local modes by 0.5% on average and 2.6% at most, but for one that relaxed otherwise. A 2×2×2 k-mesh changed those of about 120 defects by 0.2% on average and 3% at most. Harder PAW files at 950 eV changed 115 defects' modes by 0.5% on average and 7% at most. Moving every atom changed three defects' by at most 0.2%. A mode near a band's edge can count as local in one cell and not in another, and one can be missed if it's weakly localised, above all in a gap, or if it lies mostly on a displaced neighbour. Under 1,000 cm⁻¹ HSE06's values, which come from its forces, are now and then rough. ", "definitions": "A local mode here lies outside the perfect crystal's phonon bands (over 1% above their top, or in a gap and 2.5% clear of them), and has at least 30% of its kinetic energy on the light atoms and their neighbours. The defect's other atoms may have modes of their own, which are given apart, and only where they were calculated and lie over 2% above the bands. The point group is that of the atoms within about 3 Å of the defect, to 0.05 Å. Modes that it makes degenerate are given as one, at their mean, since the cell's shape and its k-points can split them, and can lower the point group too. Wavenumbers are harmonic unless they're called anharmonic, and are for each element's commonest isotope. Whether a mode shows in infrared absorption or Raman scattering isn't calculated. A light atom's force constants and own wavenumbers are with every other atom held, along its three principal axes, and aren't lines of a spectrum. Its quartiles are those of the wavenumbers among which its kinetic energy along that axis is shared once all atoms move. Inside the host's bands these are rough, since they rest mostly on the perfect crystal's force constants, and are no sharp lines. A small v is a vacancy.", "structure_in_r²SCAN": {"shape": "One N lies between the sites, with 1 Ge at 1.77 Å, 4 Al at 2.03 to 2.09 Å and 5 N at 2.38 to 2.54 Å. One Ge lies 0.35 Å from a 4-fold site of Al, with 4 N at 1.77 to 1.90 Å. Those two atoms are 1.77 Å apart. Of the host's other atoms, these have drawn together: Al–N from 3.08 to 1.89 Å.", "point_group": "Cs", "atoms_Å": {"N#1": "0.000 0.000 0.000", "Ge#2": "1.016 0.593 -1.324", "Al#3": "-0.387 1.371 1.439", "Al#4": "1.004 -1.015 1.442", "Al#5": "-0.375 -1.843 -0.877", "Al#6": "-1.796 0.584 -0.884", "N#7": "1.313 0.764 1.826", "N#8": "-0.513 -2.178 1.028", "N#9": "-2.153 0.629 1.021", "Al#10": "2.821 1.628 1.699"}, "largest_force_left_eV/Å": 0.007}, "electrons_in_r²SCAN": {"net_spin_μB": 0, "least_gap_within_one_spin_at_the_k_point_eV": 3.49, "energies_of_other_net_spins_above_it_unrelaxed_eV": {"2 μB": 3.59}}, "top_of_the_host's_phonon_bands_in_r²SCAN": "898 cm⁻¹, from the force constants of a perfect cell of 160 sites. Those lack the long-range field of the longest longitudinal optical waves, which may lie higher, or in a gap. Without that field a gap among the optical bands can also close, and a mode in it then isn't listed.", "local_modes": [{"r²SCAN_wavenumber_cm⁻¹": 1046, "degeneracy": 1, "lies": "16% above the host's phonon bands", "motion": "It's mostly a motion of other atoms, with under a tenth of its kinetic energy on N#1.", "shares_of_its_kinetic_energy": {"N#7": 0.72, "Al#10": 0.11, "N#1": 0.09}, "moves_for_a_longest_of_1": {"N#1": "0.02 0.01 -0.35", "Al#3": "-0.09 0.01 -0.02", "Al#4": "-0.03 -0.08 -0.02", "N#7": "0.84 0.48 0.24", "N#8": "-0.01 -0.07 0.01", "N#9": "-0.07 0.03 0.01", "Al#10": "-0.24 -0.14 0.03"}, "changes_of_bonds_with_those_moves": {"N#1–Ge#2": -0.31, "N#1–Al#3": 0.26, "N#1–Al#4": 0.26, "N#1–Al#5": -0.15, "N#1–Al#6": -0.15, "N#1–N#7": 1.05, "N#1–N#8": 0.23, "N#1–N#9": 0.23}, "isotopes_in_r²SCAN": [{"change": "¹⁵N in place of ¹⁴N at N#1", "wavenumber_cm⁻¹": 1043, "shift_cm⁻¹": -2.6}, {"change": "¹⁵N in place of ¹⁴N at N#7", "wavenumber_cm⁻¹": 1021, "shift_cm⁻¹": -24.6}], "by_method_cm⁻¹": {"r²SCAN": 1046, "HSE06": 1043, "PBEsol": 1020, "RPBE": 1027}, "methods'_range_as_%_of_their_mean": 2.5}, {"r²SCAN_wavenumber_cm⁻¹": 951, "degeneracy": 1, "lies": "6% above the host's phonon bands, but so near them that the longest longitudinal optical waves, which the cell lacks, may reach it", "shares_of_its_kinetic_energy": {"N#1": 0.44, "N#8": 0.18, "N#9": 0.17, "N#7": 0.04, "Ge#2": 0.03}, "moves_for_a_longest_of_1": {"N#1": "0.55 0.33 -0.77", "Ge#2": "-0.06 -0.04 0.09", "Al#3": "0.07 -0.04 0.03", "Al#4": "0.00 0.07 0.03", "N#7": "-0.27 -0.14 -0.08", "N#8": "0.02 -0.61 0.19", "N#9": "-0.50 0.31 0.19", "Al#10": "0.08 0.03 -0.01"}, "changes_of_bonds_with_those_moves": {"N#1–Ge#2": -1.11, "N#1–Al#3": 0.41, "N#1–Al#4": 0.42, "N#1–N#8": 1.34, "N#1–N#9": 1.31}, "direction_of_N#1's_move": "40° from the c axis", "isotopes_in_r²SCAN": [{"change": "¹⁵N in place of ¹⁴N at N#1", "wavenumber_cm⁻¹": 939, "shift_cm⁻¹": -12.9}], "by_method_cm⁻¹": {"r²SCAN": 951, "HSE06": 954, "PBEsol": 923, "RPBE": 929}, "methods'_range_as_%_of_their_mean": 3.3}], "light_atoms_in_r²SCAN": [{"atom": "N#1", "neighbours_Å": {"Ge#2": 1.771, "Al#3": 2.025, "Al#4": 2.029, "Al#5": 2.075, "Al#6": 2.085, "N#7": 2.375, "N#8": 2.462, "N#9": 2.464}, "principal_axes": [{"axis": "-0.43 -0.25 0.87", "force_constant_eV/Å²": 37.5, "own_wavenumber_cm⁻¹": 853, "quartiles_cm⁻¹": [750, 890, 950]}, {"axis": "-0.73 -0.48 -0.50", "force_constant_eV/Å²": 18.4, "own_wavenumber_cm⁻¹": 599, "quartiles_cm⁻¹": [480, 520, 710]}, {"axis": "-0.54 0.84 -0.02", "force_constant_eV/Å²": 13.4, "own_wavenumber_cm⁻¹": 509, "quartiles_cm⁻¹": [400, 440, 460]}]}], "bonds_by_method_Å": {"N#1–Ge#2": {"r²SCAN": 1.771, "HSE06": 1.766, "PBEsol": 1.778, "RPBE": 1.783}}, "host_crystal": {"primitive_cell_Å": ["3.1071 0.0000 0.0000", "-1.5536 2.6908 0.0000", "0.0000 0.0000 4.9789"], "supercell_matrices": {"72 sites": [[-3, -1, -1], [3, 1, -1], [0, -3, 1]]}}, "run_times": ["r²SCAN relaxation, force constants and local modes, in VASP, in the small cell (73 atoms): 4,717 s on 16 vCPUs (AMD EPYC).", "HSE06 relaxation and displacements, in VASP, in the small cell (73 atoms): 675 s on 16 vCPUs (AMD EPYC).", "PBEsol relaxation and displacements, in VASP, in the small cell (73 atoms): 299 s on 16 vCPUs (AMD EPYC).", "RPBE relaxation and displacements, in VASP, in the small cell (73 atoms): 269 s on 16 vCPUs (AMD EPYC).", "r²SCAN single point at another spin, in VASP, in the small cell (73 atoms): 151 s on 16 vCPUs (AMD EPYC)."]}